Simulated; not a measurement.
{"formula": "Ba5WN5", "space_group": "C2/m", "property": "effective masses", "method": {"name": "r²SCAN+rVV10 without spin–orbit coupling or phonons, as the bare bands' conductivity masses, averaged over each edge's carriers at 300 K", "program": "The DFT code and BoltzTraP2 26.3.1", "known_error": "In our tests against HSE06 with spin–orbit coupling, r²SCAN's mean masses were 8% off for the electrons of 12 semiconductors and 13% off for the holes of nine, which were mostly too light."}, "notes": ["A carrier's mass is the harmonic mean over directions.", "The distance to the next band is the least at one k-point, among the states within 0.1 eV of the edge.", "Coordinates of k are in the reciprocal axes of the conventional cell."], "caution": "The crystal's structure or ground state is in some doubt; see the notes after the results.", "structure": {"cell": {"a": 10.713, "b": 12.099, "c": 9.423, "beta": 111.06}, "sites": [["Ba", "4i", 0.0804, 0, 0.2054], ["Ba", "4i", 0.3322, 0, 0.0063], ["Ba", "4i", 0.3906, 0, 0.6176], ["Ba", "8j", 0.1689, 0.2685, 0.7493], ["W", "4g", 0, 0.2427, 0], ["N", "4i", 0.3458, 0, 0.3092], ["N", "8j", 0.0636, 0.3312, 0.174], ["N", "8j", 0.1361, 0.15, 0.99]], "relaxed_in": "r²SCAN+rVV10", "starting_structure": "a guess, made by putting other elements into another crystal's structure, and relaxing or resizing it with learned potentials"}, "values": {"electron_mass_mₑ": 2.1, "electron_masses_by_direction_mₑ": {"at 5° from the normal to the bc plane": 1.5, "along b": 2.0, "at 5° from c": 3.6}, "electron_density_of_states_mass_mₑ": 2.5, "effective_density_of_conduction_states_at_300_K_per_cm3": 1e+20, "conduction_bottom_at": "zone-boundary point k = (0, 1, 0)", "distance_to_the_next_conduction_band_eV": 0.2, "hole_mass_mₑ": 1.8, "hole_masses_by_direction_mₑ": {"at 4° from a": 0.94, "along b": 2.1, "at 4° from the normal to the ab plane": 8.9}, "hole_density_of_states_mass_mₑ": 4.0, "effective_density_of_valence_states_at_300_K_per_cm3": 2e+20, "valence_top_at": "zone-boundary point k = (0.5, 0.5, −0.5)", "distance_to_the_next_valence_band_eV": 0.8}, "ground_state": {"method": "r²SCAN+rVV10", "program": "dft", "energy_above_hull_meV_per_atom": 3, "magnetic_order": "none"}, "notes_on_the_results": {"notes": ["The remaining notes are on the crystal's structure and ground state.", "In r²SCAN+rVV10, a gap as narrow as this crystal's is often half the real one, or less."]}, "run_times": {"this_property": ["r²SCAN+rVV10 single point with band energies, 5 runs (22 atoms, 45 k-points): from 19 s (bands at 33 k-points) to 90 s (bands at 320 k-points) on 16 vCPUs (AMD EPYC), summing to 5.1 min.", "BoltzTraP2, band interpolation and Boltzmann transport (22 atoms, 3 bands, 497 irreducible k-points): 3 s on 4 vCPUs (Intel Xeon).", "Together these used 82 vCPU-minutes."]}}